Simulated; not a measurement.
{"series": "added X (0.9 per nm², or 1/4 for each (1×1) cell of the unreconstructed face), on bare NiSi(010), in the setting Pnma, whose b is the shortest axis", "what_changes": "the halogen X", "about": "These values are gathered from the members' own records, and the series may have further members that aren't given here. A pair of members is compared in the methods that have both. The methods disagree on it if two put it in opposite orders, each by more than any stated margin, and it's otherwise too close to tell if one is within that margin. Signs are counted likewise. A percentage is null where the mean size is within the margin. Agreement between methods doesn't show that they're right.", "quantities": [{"quantity": "the mean energy of 1/2 X₂(g) → X(surface), in eV", "methods_and_checks": ["r²SCAN+rVV10, on the lowest structures that a search on learned potentials and DFT's relaxations found. A mean or a change counts from the starting surface. RPBE and rev-vdW-DF2 are single points on the r²SCAN+rVV10 structures and lattice, and of those only rev-vdW-DF2 has dispersion. The cell keeps the untreated lattice, so a modified layer can be strained. Energies have no zero-point, thermal or spin–orbit terms, and none is a barrier. These values haven't been checked against measurements. "], "members": [{"member": "F", "note": "The added atoms lie on the surface, and break none of its back bonds. These changes count from a shifted, turned or mirrored copy of the starting surface, which is nearer to this structure. Its own record lists a doubt.", "r²SCAN+rVV10": -4.71, "RPBE": -4.16, "rev-vdW-DF2": -4.4}, {"member": "Cl", "note": "The added atoms lie on the surface, and break none of its back bonds. Its own record lists a doubt.", "r²SCAN+rVV10": -2.6, "RPBE": -2.07, "rev-vdW-DF2": -2.34}, {"member": "Br", "note": "The added atoms lie on the surface, and break none of its back bonds. Its own record lists a doubt.", "r²SCAN+rVV10": -2.24, "RPBE": -1.69, "rev-vdW-DF2": -1.99}, {"member": "I", "note": "The added atoms lie on the surface, and break none of its back bonds. Its own record lists a doubt.", "r²SCAN+rVV10": -1.82, "RPBE": -1.26, "rev-vdW-DF2": -1.61}], "agreement": {"margin": 0.03, "all methods": {"on_each_member's_sign": {"agree": 4, "disagree": 0}, "on_each_pair's_order": {"agree": 6, "disagree": 0}}, "RPBE against r²SCAN+rVV10": {"on_each_member's_sign": {"agree": 4, "disagree": 0}, "on_each_pair's_order": {"agree": 6, "disagree": 0}, "mean_difference": 0.548, "mean_absolute_difference_as_percent_of_the_mean_size": 19.3, "mean_absolute_difference_in_changes_between_members_as_percent_of_their_mean_size": 1.0}, "rev-vdW-DF2 against r²SCAN+rVV10": {"on_each_member's_sign": {"agree": 4, "disagree": 0}, "on_each_pair's_order": {"agree": 6, "disagree": 0}, "mean_difference": 0.258, "mean_absolute_difference_as_percent_of_the_mean_size": 9.1, "mean_absolute_difference_in_changes_between_members_as_percent_of_their_mean_size": 3.4}}}, {"quantity": "the change of the work function, in eV", "methods_and_checks": ["r²SCAN+rVV10, on the lowest structures that a search on learned potentials and DFT's relaxations found. A mean or a change counts from the starting surface. RPBE and rev-vdW-DF2 are single points on the r²SCAN+rVV10 structures and lattice, and of those only rev-vdW-DF2 has dispersion. The cell keeps the untreated lattice, so a modified layer can be strained. Energies have no zero-point, thermal or spin–orbit terms, and none is a barrier. These values haven't been checked against measurements. "], "members": [{"member": "F", "note": "Its own record lists a doubt.", "r²SCAN+rVV10": 0.16, "RPBE": 0.17, "rev-vdW-DF2": 0.17}, {"member": "Cl", "note": "Its own record lists a doubt.", "r²SCAN+rVV10": 0.16, "RPBE": 0.17, "rev-vdW-DF2": 0.17}, {"member": "Br", "note": "Its own record lists a doubt.", "r²SCAN+rVV10": 0.16, "RPBE": 0.17, "rev-vdW-DF2": 0.16}, {"member": "I", "note": "Its own record lists a doubt.", "r²SCAN+rVV10": 0.12, "RPBE": 0.14, "rev-vdW-DF2": 0.12}], "agreement": {"margin": 0.03, "all methods": {"on_each_member's_sign": {"agree": 4, "disagree": 0}, "on_each_pair's_order": {"agree": 0, "disagree": 0, "too_close_to_tell": 6}}, "RPBE against r²SCAN+rVV10": {"on_each_member's_sign": {"agree": 4, "disagree": 0}, "on_each_pair's_order": {"agree": 0, "disagree": 0, "too_close_to_tell": 6}, "mean_difference": 0.0125, "mean_absolute_difference_as_percent_of_the_mean_size": 8.3, "mean_absolute_difference_in_changes_between_members_as_percent_of_their_mean_size": null}, "rev-vdW-DF2 against r²SCAN+rVV10": {"on_each_member's_sign": {"agree": 4, "disagree": 0}, "on_each_pair's_order": {"agree": 3, "disagree": 0, "too_close_to_tell": 3}, "mean_difference": 0.005, "mean_absolute_difference_as_percent_of_the_mean_size": 3.3, "mean_absolute_difference_in_changes_between_members_as_percent_of_their_mean_size": null}}}]}